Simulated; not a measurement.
{"series": "Interstitial N at the 1/2⟨111⟩ 71° mixed dislocation in bcc elements", "what_changes": "the host", "about": "These values are gathered from the members' own records, and the series may have further members that aren't given here. A pair of members is compared in the methods that have both. The methods disagree on it if two put it in opposite orders, each by more than any stated margin, and it's otherwise too close to tell if one is within that margin. Signs are counted likewise. A percentage is null where the mean size is within the margin. Agreement between methods doesn't show that they're right.", "quantities": [{"quantity": "the binding energy at the best place found, in eV (positive for attraction)", "methods_and_checks": ["Plane-wave PAW DFT, on periodic arrays of dislocations 1 to 4 nm apart. PBEsol relaxed the structures, or RPBE those of Fe, Co and Ni, and the other methods are single points. This kind of calculation narrowly missed its check against measurements. r²SCAN gave 9 of 13 bindings within a factor of 1.5 (median error 18%), while H in Al, N in Fe, O in Ta and Ag in Al were 36 to 70% too weak. Differences between like cases had 13 of 16 signs right, but a median error of 53%, where 50% was allowed. That covers only the hosts Al, Fe, Ni, Cu, Ag, Ta and W."], "members": [{"member": "Nb", "PBEsol": 0.25, "r²SCAN": 0.19, "RPBE": 0.23}, {"member": "Mo", "PBEsol": 1.51, "r²SCAN": 1.55, "RPBE": 1.45}, {"member": "Ta", "PBEsol": 0.33, "r²SCAN": 0.28, "RPBE": 0.3}, {"member": "W", "PBEsol": 2.1, "r²SCAN": 2.16, "RPBE": 2.02}], "agreement": {"margin": 0.03, "all methods": {"on_each_member's_sign": {"agree": 4, "disagree": 0}, "on_each_pair's_order": {"agree": 6, "disagree": 0}}, "r²SCAN against PBEsol": {"on_each_member's_sign": {"agree": 4, "disagree": 0}, "on_each_pair's_order": {"agree": 6, "disagree": 0}, "mean_difference": -0.0025, "mean_absolute_difference_as_percent_of_the_mean_size": 5.0, "mean_absolute_difference_in_changes_between_members_as_percent_of_their_mean_size": 6.7}, "RPBE against PBEsol": {"on_each_member's_sign": {"agree": 4, "disagree": 0}, "on_each_pair's_order": {"agree": 6, "disagree": 0}, "mean_difference": -0.0475, "mean_absolute_difference_as_percent_of_the_mean_size": 4.5, "mean_absolute_difference_in_changes_between_members_as_percent_of_their_mean_size": 3.1}}}]}